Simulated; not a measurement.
{"material": "P6₃mc CdBr₂(0001) [4H polytype] on F-43m InP(111)B", "family": "junctions of semiconductors and insulators", "design": {"substrate": "InP", "film": "CdBr2", "fit": 1}, "method": "One abrupt interface between two stoichiometric slabs in vacuum, at 0 K, with the film strained to the substrate. Indices are on the axes of each space group's standard setting. Each crystal was relaxed beforehand in r²SCAN+rVV10 in VASP. The learned potential PET-MAD ranked its faces and endings, and with D3 chose the arrangement, and but for magnetic metals and some other magnets set the film's thinning and inner displacements and each slab's far face, which DFT holds as they are. r²SCAN+rVV10 in our DFT code (PAW, 480 eV, dipole correction) relaxed up to 6 Å on each side of the interface, and the same atoms of each slab alone, for up to three pairs of endings. The values are those of the pair with the highest work of separation less the cost of its two cuts, which is the potential's less what the bare slabs gain in DFT. Band edges are those of the unstrained bulk crystals in HSE06, plus any spin–orbit shift from r²SCAN in VASP, lined up by the atoms' potentials in each slab's middle, and followed to the interface along any field there.", "check_against_measurements": {"summary": "The valence offsets were compared with published measurements on 103 pairs, whatever face was measured, and the conduction offsets on 40, many of them derived from measured gaps. They were 0.91 and 0.93 eV off (root mean square). Half of the valence offsets were within 0.38 eV, but 19 missed by over 1 eV, and the worst by 3.9 eV. Sorted afterwards, those with a face that is said to be made neutral by a partly filled plane, or with a warning of a field, did no better than predicting no change, and those with a gap of over 6 eV were about 1.2 eV off. The work and the dipole are unchecked. About a fifth of the library was added after this comparison: most of its magnets, ordered alloys and semimetals, every crystal of over 24 atoms, and those with Pr, Nd or a noble gas.", "properties": {"valence offset": {"bar": "missed, with a mean error in a change of 0.92 eV, against a bar of 0.35 and 1.76 for predicting no change", "least_change_taken_as_resolved": "0.95 eV"}, "conduction offset": {"bar": "missed, with a mean error in a change of 0.70 eV, against a bar of 0.35 and 1.42 for predicting no change", "least_change_taken_as_resolved": "0.95 eV"}}}, "known_limit": "Our DFT code often warns that a k-mesh, which is shifted off Γ, lacks the crystal's symmetry. For 107 bulk crystals with that warning, the HSE06 gaps were within 0.1 eV of VASP's. Its effect on the slabs is untested.", "warnings": ["Nothing tests how far the two crystals would react in time, or whether this interface could be grown. Other faces, endings or oxygen contents can give very different values."], "caution": "Some of these results are doubtful; see the notes after them.", "substrate": {"formula": "InP", "space_group": "F-43m", "lattice_lengths_A": [5.886, 5.886, 5.886], "face": "(111)B", "cells_in_the_ending": 4, "outer_planes_before_relaxing": "In, P₄ at 2.5 Å", "on_the_relaxed_bare_face": "each element's outermost atom lies at a depth of 0.0 Å for In and 1.0 Å for P", "hse06_gap_eV": 1.38, "r2scan_rvv10_gap_without_spin_orbit_coupling_eV": 1.06, "spin_orbit_coupling_included": true, "bare_ionisation_energy_eV": 5.09, "bare_electron_affinity_eV": 3.71}, "film": {"formula": "CdBr2", "space_group": "P6_3mc", "lattice_lengths_A": [3.99, 3.99, 12.612], "face": "(0001)", "cells_in_the_ending": 1, "outer_planes_before_relaxing": "Br, Cd at 1.6 Å", "on_the_relaxed_bare_face": "each element's outermost atom lies at a depth of 0.0 Å for Br and 1.5 Å for Cd", "note": "The lattice lengths are the unstrained crystal's, and the bare levels the strained film's.", "hse06_gap_eV": 3.89, "r2scan_rvv10_gap_without_spin_orbit_coupling_eV": 3.42, "spin_orbit_coupling_included": true, "bare_ionisation_energy_eV": 7.86, "bare_electron_affinity_eV": 3.97}, "fit": "4 cells of CdBr₂(0001) on 4 of InP(111)B, with [2-1-10] along [10-1], in 60.0 Å² and 104 atoms; the film is strained by +4.3% and +4.3% in the plane and −3.4% along its normal", "values": {"valence_offset_eV": -3.13, "conduction_offset_eV": -0.63, "work_of_separation_J_per_m2": 0.24, "shortest_distance_across_A": 3.29, "interface_dipole_eV": -0.36, "alignment": "staggered (type II), with the lower conduction edge in CdBr₂ and the higher valence edge in InP"}, "standard_errors": {}, "definitions": {"valence_offset_eV": "The film's valence edge less the substrate's.", "conduction_offset_eV": "The film's conduction edge less the substrate's.", "work_of_separation_J_per_m2": "The energy to part the interface into two relaxed slabs, with the film still strained.", "shortest_distance_across_A": "The shortest distance between an atom of the substrate and one of the film.", "interface_dipole_eV": "How far joining raises the film's levels against the substrate's, from where a common vacuum level puts them."}, "search": ["the learned potential PET-MAD, with D3's dispersion, relaxed 32 placings of 2 pairs of endings, and has a work of separation of 0.30 J/m² for this one", "InP(111)B is made neutral by a partly filled outer plane, and ends, before relaxing and in 4 cells of its face, in In, P₄ at 2.5 Å", "CdBr₂ ends, before relaxing and in one cell of its face, in Br, Cd at 1.6 Å", "this CdBr₂ is the 4H polytype, with four planes of anions to a repeat"], "other_endings": ["in the same DFT with InP ending in P₃, In₄ at 0.8 Å, which ranks 0.18 J/m² behind: valence offset −1.60 eV, conduction offset +0.90 eV, dipole −0.10 eV and work of separation 0.20 J/m², with a bare ionisation energy of 6.36 eV for InP and Br–P nearest across (its joined cell's furthest atom, of In, moved 0.50 Å; less sure, for states deep in a bare slab's gap and a rearranged bare slab)"], "bonding": "shortest distance across 3.29 Å (Br–In, the film's atom first); contacts within 1.17 times their covalent radii and 0.7 Å of both atoms' shortest: none", "structure": {"cell_A": [[8.324, 0.0, 0.0], [-4.162, 7.209, 0.0], [0.0, 0.0, 60.48]], "symbols": "In In In P P P P In In In In P P P P In In In In P P P P In In In In P P P P In In In In P P P P In In In In P P P P In In In In P P P P In Br Cd Br Br Cd Br Br Cd Br Br Cd Br Br Cd Br Br Cd Br Br Cd Br Br Cd Br Br Cd Br Br Cd Br Br Cd Br Br Cd Br Br Cd Br Br Cd Br Br Cd Br Br Cd Br", "substrate_atoms": 56, "positions_from_the_learned_potential_A": [[2.25, 5.92, 7.56], [4.17, 2.57, 7.56], [-2.22, 5.92, 7.56], [-1.82, 3.46, 7.68], [0.01, 0.29, 7.68], [1.84, 3.46, 7.67], [0.01, 7.2, 7.75], [0.01, 0.02, 10.27], [-2.06, 3.59, 10.27], [0.01, 7.21, 10.36], [2.07, 3.6, 10.26], [0.01, 4.8, 11.15], [2.08, 1.21, 11.15], [4.17, 4.81, 11.14], [6.26, 1.2, 11.15], [2.08, 1.2, 13.69], [-0.0, 4.81, 13.69], [6.24, 1.2, 13.69], [4.16, 4.81, 13.69], [2.08, 6.01, 14.54], [4.16, 2.4, 14.54], [-2.08, 6.01, 14.54], [0.0, 2.4, 14.54], [4.16, 2.4, 17.09], [2.08, 6.01, 17.09], [-0.0, 2.4, 17.09], [-2.08, 6.01, 17.09], [0.0, 0.0, 17.94], [-2.08, 3.6, 17.94], [4.16, 0.0, 17.94], [2.08, 3.6, 17.94], [-2.08, 3.6, 20.49], [-0.0, 0.0, 20.49], [2.08, 3.6, 20.49], [4.16, 0.0, 20.49], [2.08, 1.2, 21.34], [-0.0, 4.81, 21.34], [6.24, 1.2, 21.34], [4.16, 4.81, 21.34], [0.0, 4.81, 23.89], [2.08, 1.2, 23.89], [4.16, 4.81, 23.89], [6.24, 1.2, 23.89], [4.17, 2.4, 24.65], [2.08, 6.01, 24.93], [-0.0, 2.41, 24.65], [-2.08, 6.0, 24.65], [2.07, 6.01, 27.67], [4.29, 2.49, 27.18], [-2.09, 5.85, 27.18], [-0.15, 2.49, 27.18], [6.23, 3.61, 28.31], [0.13, 0.09, 28.11], [2.07, 3.45, 28.11], [4.02, 0.09, 28.11], [2.07, 1.2, 29.46], [-2.09, 3.78, 52.92], [4.15, 2.58, 51.44], [4.15, 4.98, 49.96], [4.15, 2.58, 46.85], [-2.09, 3.78, 45.36], [4.15, 4.99, 43.87], [-2.09, 3.78, 40.76], [4.15, 2.58, 39.26], [4.15, 4.99, 37.78], [4.19, 0.14, 34.7], [6.23, 1.34, 33.19], [4.1, 2.52, 31.74], [2.07, 3.78, 52.92], [-0.01, 2.58, 51.44], [-0.01, 4.98, 49.96], [-0.01, 2.58, 46.85], [2.07, 3.78, 45.36], [-0.01, 4.99, 43.87], [2.07, 3.78, 40.76], [-0.01, 2.58, 39.26], [-0.01, 4.99, 37.78], [-0.05, 0.14, 34.7], [2.07, 1.36, 33.42], [0.04, 2.52, 31.74], [-0.01, 0.18, 52.92], [2.07, 6.18, 51.44], [6.23, 1.38, 49.96], [2.07, 6.19, 46.85], [-0.01, 0.18, 45.36], [6.23, 1.38, 43.87], [-0.01, 0.18, 40.76], [2.07, 6.19, 39.26], [6.23, 1.38, 37.78], [2.07, 3.8, 34.72], [4.12, 4.97, 33.2], [2.07, 6.14, 31.68], [4.15, 0.18, 52.92], [-2.09, 6.18, 51.44], [2.07, 1.38, 49.96], [-2.09, 6.19, 46.85], [4.15, 0.18, 45.36], [2.07, 1.38, 43.87], [4.15, 0.18, 40.76], [-2.09, 6.19, 39.26], [2.07, 1.38, 37.78], [-2.09, 3.77, 34.61], [0.02, 4.97, 33.2], [-2.09, 6.21, 31.74]], "relaxed_positions_A": [[2.25, 5.92, 7.56], [4.17, 2.57, 7.56], [-2.22, 5.92, 7.56], [-1.82, 3.46, 7.68], [0.01, 0.29, 7.68], [1.84, 3.46, 7.67], [0.01, 7.2, 7.75], [0.01, 0.02, 10.27], [-2.06, 3.59, 10.27], [0.01, 7.21, 10.36], [2.07, 3.6, 10.26], [0.01, 4.8, 11.15], [2.08, 1.21, 11.15], [4.17, 4.81, 11.14], [6.26, 1.2, 11.15], [2.08, 1.2, 13.69], [0.0, 4.81, 13.69], [6.24, 1.2, 13.69], [4.16, 4.81, 13.69], [2.08, 6.01, 14.54], [4.16, 2.4, 14.54], [-2.08, 6.01, 14.54], [0.0, 2.4, 14.54], [4.16, 2.4, 17.09], [2.08, 6.01, 17.09], [0.0, 2.4, 17.09], [-2.08, 6.01, 17.09], [0.0, 0.0, 17.94], [-2.08, 3.6, 17.94], [4.16, 0.0, 17.94], [2.08, 3.6, 17.94], [-2.08, 3.6, 20.49], [0.0, 0.0, 20.49], [2.08, 3.6, 20.49], [4.16, 0.0, 20.49], [2.08, 1.2, 21.34], [0.0, 4.81, 21.34], [6.24, 1.2, 21.34], [4.16, 4.81, 21.34], [0.0, 4.81, 23.89], [2.08, 1.2, 23.89], [4.16, 4.81, 23.89], [6.24, 1.2, 23.89], [4.17, 2.41, 24.68], [2.08, 6.01, 24.92], [-0.0, 2.41, 24.67], [-2.08, 6.0, 24.68], [2.06, 6.03, 27.61], [4.31, 2.51, 27.2], [-2.09, 5.84, 27.2], [-0.16, 2.51, 27.19], [6.24, 3.62, 28.39], [0.11, 0.08, 28.12], [2.08, 3.49, 28.11], [4.03, 0.09, 28.13], [2.06, 1.23, 29.38], [-2.1, 3.75, 52.91], [4.15, 2.55, 51.43], [4.15, 4.95, 49.95], [4.15, 2.55, 46.85], [-2.09, 3.76, 45.35], [4.15, 4.96, 43.86], [-2.09, 3.75, 40.75], [4.15, 2.55, 39.26], [4.15, 4.96, 37.77], [4.18, 0.13, 34.71], [6.24, 1.33, 33.17], [4.13, 2.52, 31.74], [2.07, 3.75, 52.91], [-0.01, 2.55, 51.43], [-0.01, 4.95, 49.95], [-0.01, 2.55, 46.85], [2.07, 3.76, 45.35], [-0.01, 4.96, 43.86], [2.07, 3.75, 40.75], [-0.01, 2.55, 39.26], [-0.01, 4.96, 37.77], [-0.03, 0.13, 34.7], [2.07, 1.34, 33.34], [0.03, 2.52, 31.74], [-0.01, 0.15, 52.91], [2.07, 6.15, 51.43], [6.23, 1.35, 49.95], [2.07, 6.16, 46.85], [-0.01, 0.15, 45.35], [6.23, 1.35, 43.86], [-0.01, 0.15, 40.75], [2.07, 6.16, 39.26], [6.23, 1.35, 37.77], [2.07, 3.77, 34.72], [4.14, 4.95, 33.19], [2.07, 6.14, 31.69], [4.15, 0.15, 52.91], [-2.09, 6.15, 51.43], [2.07, 1.35, 49.95], [-2.09, 6.16, 46.85], [4.15, 0.15, 45.35], [2.07, 1.35, 43.86], [4.15, 0.15, 40.75], [-2.09, 6.16, 39.26], [2.07, 1.35, 37.77], [-2.09, 3.74, 34.65], [0.01, 4.95, 33.19], [-2.09, 6.16, 31.76]], "largest_force_eV_per_A": 0.007}, "notes_on_the_results": {"warnings": ["Alone, the slab of InP has states deep in its gap, as a face that isn't fully reconstructed does. Its bare levels, the dipole and the work may therefore be far from a real surface's, and so may the line-up where the crystals hardly bond.", "The joined cell has rearranged, moving an atom of In in InP by 2.7 Å and an atom of Br in CdBr₂ by 2.4 Å, and another search could end elsewhere.", "Alone, the slab of InP has rearranged, moving an atom of In by 2.7 Å. Its bare levels are that slab's, and the work is measured against it.", "Alone, the slab of CdBr₂ has rearranged, moving an atom of Br by 2.4 Å, much as in the joined cell. Its bare levels are that slab's, and the work is measured against it."]}, "run_times": ["structure search with the learned potential PET-MAD and D3 (104 atoms): 205 s on 16 vCPUs (AMD EPYC).", "r²SCAN+rVV10 potentials and edges of a bulk crystal in our DFT code, 2 runs (2 to 6 atoms): 5 to 13 s each on 16 vCPUs (AMD EPYC, Intel Xeon).", "HSE06 band edges of a bulk crystal in our DFT code, 2 runs (2 to 6 atoms): 9 to 19 s each on 16 vCPUs (AMD EPYC, Intel Xeon).", "r²SCAN+rVV10 relaxation of a slab in our DFT code, 5 runs (48 to 104 atoms): 29 to 147 s each on 16 vCPUs (AMD EPYC).", "r²SCAN+rVV10 single point of a slab in our DFT code, 5 runs (48 to 104 atoms): 50 to 208 s each on 16 vCPUs (AMD EPYC)."]}